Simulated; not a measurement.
{"film": "amorphous InGaZnO₄ of low density (5.24 g/cm³)", "defect": "one Cl in place of an O", "series": "Cl atoms in place of O in amorphous InGaZnO₄ of low density (5.24 g/cm³), from site to site", "method": "Plane-wave PAW DFT in our DFT code, at the one k-point (¼, ¼, ¼) and at the film's own fixed lattice. r²SCAN found the structures, with the middle of a smooth cutoff at 330 eV in the searches and then at 540 eV. HSE06, DD-PBE0 and HISS are single points at those structures, at 510 eV. DD-PBE0 has 1/ε∞ = 0.307 of exact exchange, by the film's calculated ε∞, and HISS is a double range-separated hybrid. An even number of electrons was relaxed without spin, and then tested for a lower magnetic state in r²SCAN, but not in the hybrids. \"HSE06, relaxed\" is no single point, but has each structure converged again in HSE06. At each charge DFT relaxed starting structures about the site. Where a first round of those gave a form of the wanted sort, with an even number of electrons, a learned potential proposed more. The lowest form of that sort was taken, which needn't be the lowest in the cell. Where hops were searched, it then settled, step by step, into any lower minimum that it reaches with its charge kept, either over less than 0.2 eV or, if that minimum is no hop away, by a way no higher than its lowest hop. The film wasn't annealed about it. At +1 it's the ion Cl⁻ at the chosen O's site, or within 2.5 Å of it. At −1, r²SCAN searched for a form that traps two further electrons on metals, of which one lies within 4.2 Å of that site or of the ion. Where there is none, or the level (+1/−1) lies over the conduction edge, it's a shallow donor as far as this search shows, and any such trap is at most metastable. Its starts had the ion at or beside its site, so that form and level are for an ion that has had no time to diffuse away. Parting into a neutral vacancy and a distant ion is often lower, and is estimated apart, where both were calculated. That adds the vacancy's formation energy to that of the added ion that is its cell's lowest in r²SCAN, with no interaction or barrier. Charge 0 wasn't searched, since all three traps of one electron that we tested gave it to the band in a larger cell. A hop moves the defect by over 1.5 Å, or changes which anions are bonded to each other. It keeps its charge all the way, and in r²SCAN has a barrier back of at least 0.15 eV. Ways on which the charge leaves for a band weren't aimed at, and don't count. A move of under 2.5 Å counts only if the ion both loses a metal and gains one. Changing places with an O was hardly searched. A hop may only cross the void that it's in, and leaving that can take several times as much, so the lowest doesn't show how mobile it is. Its hops were aimed at places between the film's atoms. Most leave its own site vacant, though an O may move in. Those by way of a second vacancy, which may be far lower, weren't searched. A hop's barrier is r²SCAN's highest saddle over the start, with no zero-point energy or correction for images. Where it has several, those within 0.1 eV of that one were tested too, and some lower ones, as where its prefactor is large. Its rate adds the waiting time over any of them that lengthens the wait by a quarter or more in some method. An untested one may still be the slowest. A rate is along that one way, and counts no time in any minimum but the start. A hop's end may fall further. A single hop may be undone, so these aren't the activation energies of diffusion. Climbing-image nudged elastic bands (NEBs) ran towards the likeliest neighbouring minima. A saddle was sought at each hump, and any that converged was relaxed down both sides, until saddles, or NEBs with no hump, joined the two ends, or a few rounds had run. The lowest hops found are given, with each sort of end in turn. Rates are from harmonic transition-state theory with quantum modes and no thermal expansion, times Skodje and Truhlar's tunnelling factor for a parabolic barrier. A prefactor is one saddle's rate divided by exp(−barrier/kT), so it includes the zero-point energy, which the barrier leaves out. Every method's rate has r²SCAN's prefactor, in which any other mode within 15 cm⁻¹ of zero counts as 15. The modes are the whole cell's, at the lower cutoff. Structures and charges are r²SCAN's. A way that was still unjoined after a few rounds of NEBs was dropped, unless those put it under every joined hop, in which case more were run. In, Ga and Zn count as bonded to O, F or N within 2.65, 2.35 and 2.5 Å, and to Cl within 0.35 more. Two anions are bonded within 2.1 Å, or 2.3 with Cl. A metal's count of O leaves out an added O₂. Its bond to O is broken or made if it passes that length by 0.15 Å on both sides.", "film's_making": "The film is modelled by 8 cubic, periodic and stoichiometric cells of 168 atoms, with no surface and no hydrogen of their own. A learned potential cooled each from a melt, at 10 K/ps from 1,900 to 700 K, in a swollen box that it then released, which left it less dense, with wider voids. r²SCAN relaxed the cells to zero pressure, though a cube keeps a shear stress of about 1 GPa, and aged them: it put a vacancy (neutral, and +2) or a proton at each O, or a hydride beside each metal atom, relaxed, undid that and relaxed again, and kept any form that was over 0.04 eV lower with no O–O or metal–metal bond. A wider search can still find lower ones. A sputtered or ALD film isn't made so, and its structure may differ.", "known_errors": "At 14 sites of seven such defects in two compositions, r²SCAN's search was repeated with about twice the starts and paths. Two, of F and Cl in an O's place, found lower starts and hadn't ended. Of the others' 14 lowest barriers, eight stayed within 0.05 eV, and six fell, by 3 to 23%, so a lower hop is often missed. Converged again in cells four times as large, in r²SCAN at the lower cutoff, 13 barriers moved by 0.06 eV (root mean square; 4% of their mean), and one of them by about 20%. Another, which moves 26 atoms, didn't converge there. At the same structures, 94 r²SCAN barriers, none of them O₂'s, differed in VASP by 0.05 eV (root mean square; 4% of their mean), and the oxide ion's by 9%. Against the RPA at the same structures, 131 barriers of F, Cl, N₂ and the oxide ion differed by 8% in r²SCAN, 4% in HSE06, 5% in DD-PBE0 and 14% in HISS (root mean squares, over their mean of 1.3 eV). These defects' prefactors weren't tested, and nor was the harmonic approximation.", "lab_check": "We know of no measured barrier or rate that is surely this defect's, so these values are unchecked.", "cell": {"atoms": "In24 Ga24 Zn24 O96", "side_Å": 13.5, "film's_density_g/cm³": 5.24}, "site": "cell 4, site 124 (In2Zn2), an O that was chosen at random, apart from its cell's others", "charges": [{"charge": "+1", "start": {"it_is": "a chloride ion", "its_anions": [{"atom": "Cl", "its_metals_(and_how_many_O_each_has)": "Zn at 2.36 Å (4 O), In at 2.56 Å (4 O), Zn at 2.68 Å (4 O)", "Bader_charge_e": -0.66}]}, "search": "18 relaxations at neighbouring places, 11 NEBs and 4 saddles, some of which may be the same", "hops": [{"hop": "Cl moves to another place", "its_move_Å": 4.38, "its_metals": {"kept": "none", "lost": "InZn2", "gained": "In2"}, "from_its_site_at_the_start_and_the_end_Å": [0.4, 4.5], "an_O_ends_within_1_Å_of_where_it_was": false, "saddles_on_the_way": 1, "film's_change": {"furthest_move": "Cl by 4.38 Å", "move_over_0.5_Å": "1 Cl and 1 O"}, "saddle": {"its_unstable_mode_moves_most": "Cl", "its_anions": [{"atom": "Cl", "its_metals_(and_how_many_O_each_has)": "In at 2.48 Å (4 O), Zn at 2.71 Å (4 O)", "Bader_charge_e": -0.66}], "atoms_within_3.5_Å_of_the_moving_Cl_xyz": "Cl 0.00 0.00 0.00; In 1.03 2.22 -0.39; Zn 1.77 -0.50 1.99; O -1.14 -1.07 -2.35; O 1.61 1.54 1.82; O 0.12 -1.02 2.84; O -2.21 -2.22 0.40; Zn 0.23 0.26 -3.22; O 1.30 1.69 -2.47; Ga -1.67 -2.49 -1.34; In -0.15 1.89 2.75; In -1.06 -2.56 2.09", "imaginary_wavenumber_cm⁻¹": 82}, "end": {"it_is": "a chloride ion", "its_anions": [{"atom": "Cl", "its_metals_(and_how_many_O_each_has)": "In at 2.59 Å (4 O), In at 2.62 Å (4 O)", "Bader_charge_e": -0.65}]}, "end_over_the_start_eV": {"r²SCAN": 0.92, "HSE06": 0.97, "DD-PBE0": 1.02, "HISS": 1.1, "HSE06, relaxed": 0.96}, "barrier_eV": {"r²SCAN": 1.4, "HSE06": 1.39, "DD-PBE0": 1.43, "HISS": 1.5, "HSE06, relaxed": 1.38}, "barrier's_range_across_methods": {"eV": 0.11, "percent_of_their_mean": 8}, "zero-point_change_eV": -0.01, "rates": {"100 °C": {"prefactor_THz": 13.0, "log10_of_the_rate_per_second": {"r²SCAN": -5.9, "HSE06": -5.7, "DD-PBE0": -6.2, "HISS": -7.1, "HSE06, relaxed": -5.6}, "range_in_decades": 1.5}, "250 °C": {"prefactor_THz": 13.0, "log10_of_the_rate_per_second": {"r²SCAN": -0.4, "HSE06": -0.3, "DD-PBE0": -0.7, "HISS": -1.3, "HSE06, relaxed": -0.2}, "range_in_decades": 1.1}, "400 °C": {"prefactor_THz": 13.0, "log10_of_the_rate_per_second": {"r²SCAN": 2.6, "HSE06": 2.7, "DD-PBE0": 2.4, "HISS": 1.9, "HSE06, relaxed": 2.7}, "range_in_decades": 0.8}}}], "barriers_of_the_other_hops_that_were_found,_in_r²SCAN_at_the_lower_cutoff_eV": [3.41]}], "note_on_the_runs": "A run of rough relaxations has up to four, with the time of all and the steps of the longest.", "run_times": ["rough r²SCAN relaxations of a search, in our DFT code, 5 runs (168 atoms): 451 to 1,168 s each on 4 vCPUs (AMD EPYC).", "rough r²SCAN bands, with their saddles and descents, in our DFT code, 11 runs (168 atoms): 280 to 1,968 s each on 4 vCPUs (AMD EPYC, Intel Xeon).", "r²SCAN saddle search and single point, in our DFT code (168 atoms): 705 s on 8 vCPUs (Intel Xeon).", "single points in HSE06, DD-PBE0, HISS, with the search for lower states, in our DFT code, 2 runs (168 atoms): 57 to 68 s each on one H100.", "HSE06 saddle search and single point, in our DFT code (168 atoms): 47 s on one H100.", "r²SCAN relaxation and single point, in our DFT code (168 atoms): 428 s on 8 vCPUs (Intel Xeon).", "HSE06 relaxation and single point, in our DFT code (168 atoms): 25 s on one H100.", "the whole cell's rough r²SCAN force constants, by finite differences, in our DFT code, 2 runs (168 atoms): 206 to 242 s each on one H100."]}